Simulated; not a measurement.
{"material": "Fm-3m MgO(100) on Pa-3 ZnSe₂(100)", "family": "junctions of semiconductors and insulators", "design": {"substrate": "ZnSe2", "film": "MgO", "fit": 1}, "method": "One abrupt interface between two stoichiometric slabs in vacuum, at 0 K, with the film strained to the substrate. Indices are on the axes of each space group's standard setting. Each crystal was relaxed beforehand in r²SCAN+rVV10 in VASP. The learned potential PET-MAD ranked its faces and endings, and with D3 chose the arrangement, and but for magnetic metals and some other magnets set the film's thinning and inner displacements and each slab's far face, which DFT holds as they are. r²SCAN+rVV10 in our DFT code (PAW, 480 eV, dipole correction) relaxed up to 6 Å on each side of the interface, and the same atoms of each slab alone, for up to three pairs of endings. The values are those of the pair with the highest work of separation less the cost of its two cuts, which is the potential's less what the bare slabs gain in DFT. Band edges are those of the unstrained bulk crystals in HSE06, plus any spin–orbit shift from r²SCAN in VASP, lined up by the atoms' potentials in each slab's middle, and followed to the interface along any field there.", "check_against_measurements": {"summary": "The valence offsets were compared with published measurements on 103 pairs, whatever face was measured, and the conduction offsets on 40, many of them derived from measured gaps. They were 0.91 and 0.93 eV off (root mean square). Half of the valence offsets were within 0.38 eV, but 19 missed by over 1 eV, and the worst by 3.9 eV. Sorted afterwards, those with a face that is said to be made neutral by a partly filled plane, or with a warning of a field, did no better than predicting no change, and those with a gap of over 6 eV were about 1.2 eV off. The work and the dipole are unchecked. About a fifth of the library was added after this comparison: most of its magnets, ordered alloys and semimetals, every crystal of over 24 atoms, and those with Pr, Nd or a noble gas.", "properties": {"valence offset": {"bar": "missed, with a mean error in a change of 0.92 eV, against a bar of 0.35 and 1.76 for predicting no change", "least_change_taken_as_resolved": "0.95 eV"}, "conduction offset": {"bar": "missed, with a mean error in a change of 0.70 eV, against a bar of 0.35 and 1.42 for predicting no change", "least_change_taken_as_resolved": "0.95 eV"}}}, "known_limit": "Our DFT code often warns that a k-mesh, which is shifted off Γ, lacks the crystal's symmetry. For 107 bulk crystals with that warning, the HSE06 gaps were within 0.1 eV of VASP's. Its effect on the slabs is untested.", "warnings": ["Nothing tests how far the two crystals would react in time, or whether this interface could be grown. Other faces, endings or oxygen contents can give very different values."], "substrate": {"formula": "ZnSe2", "space_group": "Pa-3", "lattice_lengths_A": [6.28, 6.28, 6.28], "face": "(100)", "cells_in_the_ending": 1, "outer_planes_before_relaxing": "Se₂, Zn₂ at 0.7 Å, Se₂ at 1.4 Å", "on_the_relaxed_bare_face": "each element's outermost atom lies at a depth of 0.0 Å for Se and 1.0 Å for Zn", "hse06_gap_eV": 1.65, "r2scan_rvv10_gap_without_spin_orbit_coupling_eV": 1.12, "spin_orbit_coupling_included": true, "bare_ionisation_energy_eV": 5.35, "bare_electron_affinity_eV": 3.7}, "film": {"formula": "MgO", "space_group": "Fm-3m", "lattice_lengths_A": [4.185, 4.185, 4.185], "face": "(100)", "cells_in_the_ending": 1, "outer_planes_before_relaxing": "MgO, MgO at 2.1 Å", "on_the_relaxed_bare_face": "each element's outermost atom lies at a depth of 0.0 Å for O and 0.0 Å for Mg", "note": "The lattice lengths are the unstrained crystal's, and the bare levels the strained film's.", "hse06_gap_eV": 6.69, "r2scan_rvv10_gap_without_spin_orbit_coupling_eV": 5.78, "spin_orbit_coupling_included": false, "bare_ionisation_energy_eV": 6.3, "bare_electron_affinity_eV": -0.39}, "fit": "9 cells of MgO(100) on 2 of ZnSe₂(100), with [01-1] along [011], in 78.9 Å² and 258 atoms; the film is strained by +0.0% and +0.0% in the plane and +0.2% along its normal", "values": {"valence_offset_eV": -1.06, "conduction_offset_eV": 3.98, "work_of_separation_J_per_m2": 0.33, "shortest_distance_across_A": 2.95, "interface_dipole_eV": -0.12, "alignment": "straddling (type I), with the lower conduction edge in ZnSe₂ and the higher valence edge in ZnSe₂"}, "standard_errors": {}, "definitions": {"valence_offset_eV": "The film's valence edge less the substrate's.", "conduction_offset_eV": "The film's conduction edge less the substrate's.", "work_of_separation_J_per_m2": "The energy to part the interface into two relaxed slabs, with the film still strained.", "shortest_distance_across_A": "The shortest distance between an atom of the substrate and one of the film.", "interface_dipole_eV": "How far joining raises the film's levels against the substrate's, from where a common vacuum level puts them."}, "search": ["the learned potential PET-MAD, with D3's dispersion, relaxed 32 placings, and has a work of separation of 0.53 J/m² for this one", "ZnSe₂ ends, before relaxing and in one cell of its face, in Se₂, Zn₂ at 0.7 Å, Se₂ at 1.4 Å", "MgO ends, before relaxing and in one cell of its face, in MgO, MgO at 2.1 Å"], "other_endings": [], "bonding": "shortest distance across 2.95 Å (O–Se, the film's atom first); contacts within 1.17 times their covalent radii and 0.7 Å of both atoms' shortest: Mg–Se 2.5 per nm² at 2.97–3.05 Å", "structure": {"cell_A": [[6.28, 6.28, 0.0], [-6.28, 6.28, 0.0], [0.0, 0.0, 57.6]], "symbols": "Se Se Zn Zn Se Se Se Se Zn Zn Se Se Se Se Zn Zn Se Se Se Se Zn Zn Se Se Se Se Zn Zn Se Se Se Se Zn Zn Se Se Se Se Zn Zn Se Se Se Se Zn Zn Se Se Se Se Zn Zn Se Se Se Se Zn Zn Se Se Se Se Zn Zn Se Se Se Se Zn Zn Se Se Se Se Zn Zn Se Se Se Se Zn Zn Se Se Se Se Zn Zn Se Se Se Se Zn Zn Se Se Mg O Mg O Mg O Mg O Mg O Mg O Mg O Mg O Mg O Mg O Mg O Mg O Mg O Mg O Mg O Mg O Mg O Mg O Mg O Mg O Mg O Mg O Mg O Mg O Mg O Mg O Mg O Mg O Mg O Mg O Mg O Mg O Mg O Mg O Mg O Mg O Mg O Mg O Mg O Mg O Mg O Mg O Mg O Mg O Mg O Mg O Mg O Mg O Mg O Mg O Mg O Mg O Mg O Mg O Mg O Mg O Mg O Mg O Mg O Mg O Mg O Mg O Mg O Mg O Mg O Mg O Mg O Mg O Mg O Mg O Mg O Mg O Mg O Mg O Mg O Mg O Mg O Mg O Mg O Mg O Mg O", "substrate_atoms": 96, "positions_from_the_learned_potential_A": [[3.84, 3.96, 7.22], [-0.7, 7.1, 7.23], [-0.21, 3.19, 8.19], [-2.92, 6.32, 8.19], [2.44, 2.52, 8.51], [0.7, 5.67, 8.52], [3.85, 5.58, 10.5], [-0.7, 8.72, 10.5], [-6.21, 6.25, 11.02], [3.08, 3.11, 11.02], [-3.83, 6.97, 11.81], [0.69, 3.83, 11.81], [3.82, 3.82, 13.56], [-0.68, 6.96, 13.56], [0.0, 3.14, 14.24], [-3.14, 6.28, 14.24], [2.46, 2.46, 14.93], [0.68, 5.6, 14.93], [3.82, 5.6, 16.7], [-0.68, 8.74, 16.7], [0.0, 0.0, 17.38], [3.14, 3.14, 17.38], [-3.82, 6.96, 18.07], [0.68, 3.82, 18.07], [3.82, 3.82, 19.84], [-0.68, 6.96, 19.84], [0.0, 3.14, 20.52], [-3.14, 6.28, 20.52], [2.46, 2.46, 21.21], [0.68, 5.6, 21.21], [3.82, 5.6, 22.98], [-0.68, 8.74, 22.98], [0.0, 0.0, 23.66], [3.14, 3.14, 23.66], [-3.82, 6.96, 24.35], [0.68, 3.82, 24.35], [3.82, 3.85, 26.12], [-0.7, 6.98, 26.1], [-0.05, 3.11, 26.87], [-3.1, 6.26, 26.8], [2.43, 2.44, 27.42], [0.69, 5.6, 27.4], [3.84, 5.76, 29.43], [-0.8, 8.81, 29.33], [-6.08, 6.36, 29.76], [3.02, 3.16, 29.71], [-3.78, 6.96, 30.76], [0.86, 3.98, 30.65], [-2.44, 3.96, 7.22], [-0.7, 0.82, 7.23], [-0.21, 9.47, 8.19], [3.36, 6.32, 8.19], [2.44, 8.8, 8.51], [-5.58, 5.67, 8.52], [-2.43, 5.58, 10.5], [-0.7, 2.44, 10.5], [0.07, 6.25, 11.02], [3.08, 9.39, 11.02], [2.45, 6.97, 11.81], [0.69, 10.11, 11.81], [-2.46, 3.82, 13.56], [5.6, 6.96, 13.56], [0.0, 9.42, 14.24], [3.14, 6.28, 14.24], [2.46, 8.74, 14.93], [0.68, 11.88, 14.93], [-2.46, 5.6, 16.7], [-0.68, 2.46, 16.7], [0.0, 6.28, 17.38], [-3.14, 3.14, 17.38], [2.46, 6.96, 18.07], [0.68, 10.1, 18.07], [-2.46, 3.82, 19.84], [5.6, 6.96, 19.84], [0.0, 9.42, 20.52], [3.14, 6.28, 20.52], [2.46, 8.74, 21.21], [0.68, 11.88, 21.21], [-2.46, 5.6, 22.98], [-0.68, 2.46, 22.98], [0.0, 6.28, 23.66], [-3.14, 3.14, 23.66], [2.46, 6.96, 24.35], [0.68, 10.1, 24.35], [-2.44, 3.84, 26.11], [-0.7, 0.7, 26.13], [-0.06, 9.43, 26.79], [3.2, 6.28, 26.86], [2.42, 8.76, 27.4], [-5.58, 5.61, 27.44], [-2.43, 5.59, 29.37], [-0.63, 2.5, 29.5], [0.14, 6.33, 29.68], [2.86, 9.53, 29.7], [2.35, 7.22, 30.61], [0.56, 10.21, 30.69], [-0.13, 5.65, 50.36], [1.96, 5.65, 50.38], [1.96, 5.65, 48.27], [-0.13, 5.65, 48.25], [4.05, 5.65, 46.18], [1.96, 5.65, 46.16], [1.96, 5.65, 44.08], [1.96, 7.74, 44.08], [-0.13, 5.65, 41.98], [1.96, 5.65, 41.98], [1.96, 5.65, 39.89], [1.96, 3.56, 39.89], [-0.13, 5.65, 37.78], [1.96, 5.65, 37.81], [1.96, 5.64, 35.69], [-0.13, 5.65, 35.73], [-0.14, 5.63, 33.62], [1.96, 5.62, 33.63], [1.96, 7.74, 50.36], [4.05, 7.74, 50.38], [4.05, 7.74, 48.27], [1.96, 7.74, 48.25], [-0.13, 1.46, 46.18], [4.05, 7.74, 46.16], [4.05, 7.74, 44.08], [-2.23, 3.56, 44.08], [1.96, 7.74, 41.98], [4.05, 7.74, 41.98], [4.05, 7.74, 39.89], [4.05, 5.65, 39.89], [1.96, 7.74, 37.77], [4.05, 7.74, 37.81], [4.05, 7.74, 35.69], [1.96, 7.74, 35.72], [1.98, 7.72, 33.55], [4.07, 7.74, 33.63], [-2.23, 3.55, 50.36], [-0.13, 3.55, 50.38], [-0.13, 3.56, 48.27], [-2.23, 3.56, 48.25], [1.96, 3.56, 46.18], [-0.13, 3.56, 46.16], [-0.13, 3.56, 44.08], [-0.13, 5.65, 44.08], [-2.23, 3.56, 41.98], [-0.13, 3.56, 41.98], [-0.13, 3.56, 39.89], [-0.13, 1.46, 39.89], [-2.23, 3.56, 37.78], [-0.13, 3.56, 37.82], [-0.13, 3.55, 35.71], [-2.23, 3.55, 35.74], [-2.22, 3.55, 33.64], [-0.16, 3.55, 33.68], [1.96, 3.55, 50.36], [-2.23, 9.83, 50.38], [-2.23, 9.83, 48.27], [1.96, 3.56, 48.25], [-0.13, 9.84, 46.18], [-2.23, 9.84, 46.16], [-2.23, 9.84, 44.08], [4.05, 5.65, 44.08], [1.96, 3.56, 41.98], [-2.23, 9.84, 41.98], [-2.23, 9.84, 39.89], [-2.23, 7.74, 39.89], [1.97, 3.56, 37.78], [-2.22, 9.83, 37.81], [-2.22, 9.83, 35.66], [1.96, 3.55, 35.73], [1.93, 3.55, 33.58], [-2.23, 9.83, 33.57], [4.05, 5.65, 50.36], [-0.13, 11.93, 50.38], [-0.13, 11.93, 48.27], [4.05, 5.65, 48.25], [-4.32, 5.65, 46.18], [-0.13, 11.93, 46.16], [-0.13, 11.93, 44.08], [-0.13, 1.46, 44.08], [4.05, 5.65, 41.98], [-0.13, 11.93, 41.98], [-0.13, 11.93, 39.89], [-0.13, 9.84, 39.89], [4.06, 5.64, 37.78], [-0.13, 11.92, 37.81], [-0.13, 11.92, 35.67], [4.06, 5.64, 35.72], [4.05, 5.64, 33.59], [-0.13, 11.94, 33.6], [-0.13, 1.46, 50.36], [-4.32, 7.74, 50.38], [-4.32, 7.74, 48.27], [-0.13, 1.46, 48.25], [-2.23, 7.74, 46.18], [-4.32, 7.74, 46.16], [-4.32, 7.74, 44.08], [1.96, 3.56, 44.08], [-0.13, 1.46, 41.98], [-4.32, 7.74, 41.98], [-4.32, 7.74, 39.89], [-4.32, 5.65, 39.89], [-0.13, 1.46, 37.78], [-4.32, 7.74, 37.81], [-4.32, 7.74, 35.69], [-0.14, 1.45, 35.74], [-0.15, 1.47, 33.64], [-4.34, 7.76, 33.64], [-2.23, 7.74, 50.36], [-0.13, 7.74, 50.38], [-0.13, 7.74, 48.27], [-2.23, 7.74, 48.25], [1.96, 7.74, 46.18], [-0.13, 7.74, 46.16], [-0.13, 7.74, 44.08], [-0.13, 9.84, 44.08], [-2.23, 7.74, 41.98], [-0.13, 7.74, 41.98], [-0.13, 7.74, 39.89], [-0.13, 5.65, 39.89], [-2.22, 7.75, 37.77], [-0.13, 7.75, 37.81], [-0.13, 7.75, 35.66], [-2.22, 7.75, 35.71], [-2.23, 7.74, 33.56], [-0.13, 7.73, 33.58], [-0.13, 9.83, 50.36], [1.96, 9.83, 50.38], [1.96, 9.83, 48.27], [-0.13, 9.83, 48.25], [-2.23, 3.56, 46.18], [1.96, 9.84, 46.16], [1.96, 9.84, 44.08], [-4.32, 5.65, 44.08], [-0.13, 9.84, 41.98], [1.96, 9.84, 41.98], [1.96, 9.84, 39.89], [1.96, 7.74, 39.89], [-0.13, 9.83, 37.77], [1.96, 9.84, 37.81], [1.96, 9.83, 35.67], [-0.13, 9.83, 35.7], [-0.12, 9.83, 33.5], [1.99, 9.84, 33.61], [-4.32, 5.65, 50.36], [-2.23, 5.65, 50.38], [-2.23, 5.65, 48.27], [-4.32, 5.65, 48.25], [-0.13, 5.65, 46.18], [-2.23, 5.65, 46.16], [-2.23, 5.65, 44.08], [-2.23, 7.74, 44.08], [-4.32, 5.65, 41.98], [-2.23, 5.65, 41.98], [-2.23, 5.65, 39.89], [-2.23, 3.56, 39.89], [-4.32, 5.65, 37.78], [-2.23, 5.65, 37.81], [-2.23, 5.65, 35.69], [-4.32, 5.65, 35.71], [-4.3, 5.66, 33.56], [-2.21, 5.64, 33.62]], "relaxed_positions_A": [[3.84, 3.96, 7.22], [-0.7, 7.1, 7.23], [-0.21, 3.19, 8.19], [-2.92, 6.32, 8.19], [2.44, 2.52, 8.51], [0.7, 5.67, 8.52], [3.85, 5.58, 10.5], [-0.7, 8.72, 10.5], [-6.21, 6.25, 11.02], [3.08, 3.11, 11.02], [-3.83, 6.97, 11.81], [0.69, 3.83, 11.81], [3.82, 3.82, 13.56], [-0.68, 6.96, 13.56], [0.0, 3.14, 14.24], [-3.14, 6.28, 14.24], [2.46, 2.46, 14.93], [0.68, 5.6, 14.93], [3.82, 5.6, 16.7], [-0.68, 8.74, 16.7], [0.0, 0.0, 17.38], [3.14, 3.14, 17.38], [-3.82, 6.96, 18.07], [0.68, 3.82, 18.07], [3.82, 3.82, 19.84], [-0.68, 6.96, 19.84], [0.0, 3.14, 20.52], [-3.14, 6.28, 20.52], [2.46, 2.46, 21.21], [0.68, 5.6, 21.21], [3.82, 5.6, 22.98], [-0.68, 8.74, 22.98], [0.0, 0.0, 23.66], [3.14, 3.14, 23.66], [-3.82, 6.96, 24.35], [0.68, 3.82, 24.35], [3.81, 3.85, 26.14], [-0.7, 6.98, 26.11], [-0.08, 3.1, 26.95], [-3.08, 6.25, 26.87], [2.42, 2.44, 27.43], [0.71, 5.6, 27.41], [3.85, 5.76, 29.47], [-0.78, 8.82, 29.36], [-6.03, 6.39, 29.79], [2.97, 3.14, 29.76], [-3.75, 7.01, 30.81], [0.81, 4.02, 30.66], [-2.44, 3.96, 7.22], [-0.7, 0.82, 7.23], [-0.21, 9.47, 8.19], [3.36, 6.32, 8.19], [2.44, 8.8, 8.51], [-5.58, 5.67, 8.52], [-2.43, 5.58, 10.5], [-0.7, 2.44, 10.5], [0.07, 6.25, 11.02], [3.08, 9.39, 11.02], [2.45, 6.97, 11.81], [0.69, 10.11, 11.81], [-2.46, 3.82, 13.56], [5.6, 6.96, 13.56], [0.0, 9.42, 14.24], [3.14, 6.28, 14.24], [2.46, 8.74, 14.93], [0.68, 11.88, 14.93], [-2.46, 5.6, 16.7], [-0.68, 2.46, 16.7], [0.0, 6.28, 17.38], [-3.14, 3.14, 17.38], [2.46, 6.96, 18.07], [0.68, 10.1, 18.07], [-2.46, 3.82, 19.84], [5.6, 6.96, 19.84], [0.0, 9.42, 20.52], [3.14, 6.28, 20.52], [2.46, 8.74, 21.21], [0.68, 11.88, 21.21], [-2.46, 5.6, 22.98], [-0.68, 2.46, 22.98], [0.0, 6.28, 23.66], [-3.14, 3.14, 23.66], [2.46, 6.96, 24.35], [0.68, 10.1, 24.35], [-2.44, 3.84, 26.11], [-0.69, 0.71, 26.14], [-0.08, 9.42, 26.84], [3.23, 6.27, 26.95], [2.42, 8.76, 27.42], [-5.58, 5.61, 27.46], [-2.44, 5.61, 29.38], [-0.63, 2.53, 29.48], [0.22, 6.38, 29.69], [2.78, 9.59, 29.71], [2.4, 7.26, 30.63], [0.54, 10.26, 30.72], [-0.13, 5.62, 50.4], [1.96, 5.62, 50.42], [1.96, 5.63, 48.31], [-0.13, 5.63, 48.29], [4.06, 5.63, 46.22], [1.96, 5.63, 46.2], [1.96, 5.63, 44.12], [1.96, 7.72, 44.12], [-0.13, 5.63, 42.02], [1.96, 5.63, 42.02], [1.96, 5.63, 39.93], [1.96, 3.53, 39.93], [-0.13, 5.63, 37.83], [1.97, 5.63, 37.83], [1.96, 5.62, 35.72], [-0.13, 5.63, 35.74], [-0.13, 5.61, 33.65], [1.96, 5.61, 33.62], [1.96, 7.72, 50.4], [4.06, 7.72, 50.42], [4.06, 7.72, 48.31], [1.96, 7.72, 48.29], [-0.13, 1.44, 46.22], [4.06, 7.72, 46.2], [4.06, 7.72, 44.12], [-2.22, 3.53, 44.12], [1.96, 7.72, 42.02], [4.06, 7.72, 42.02], [4.06, 7.72, 39.93], [4.06, 5.63, 39.93], [1.96, 7.72, 37.82], [4.06, 7.72, 37.83], [4.06, 7.72, 35.73], [1.96, 7.72, 35.72], [1.98, 7.71, 33.62], [4.07, 7.72, 33.63], [-2.22, 3.53, 50.4], [-0.13, 3.53, 50.42], [-0.13, 3.53, 48.31], [-2.22, 3.53, 48.29], [1.96, 3.53, 46.22], [-0.13, 3.53, 46.2], [-0.13, 3.53, 44.12], [-0.13, 5.63, 44.12], [-2.22, 3.53, 42.02], [-0.13, 3.53, 42.02], [-0.13, 3.53, 39.93], [-0.13, 1.44, 39.93], [-2.23, 3.53, 37.83], [-0.13, 3.53, 37.83], [-0.13, 3.53, 35.74], [-2.23, 3.53, 35.75], [-2.22, 3.53, 33.67], [-0.15, 3.53, 33.67], [1.96, 3.53, 50.4], [-2.22, 9.81, 50.42], [-2.22, 9.81, 48.31], [1.96, 3.53, 48.29], [-0.13, 9.81, 46.22], [-2.22, 9.81, 46.2], [-2.22, 9.81, 44.12], [4.06, 5.63, 44.12], [1.96, 3.53, 42.02], [-2.22, 9.81, 42.02], [-2.22, 9.81, 39.93], [-2.22, 7.72, 39.93], [1.97, 3.53, 37.83], [-2.22, 9.81, 37.82], [-2.22, 9.81, 35.71], [1.97, 3.53, 35.73], [1.95, 3.54, 33.64], [-2.23, 9.81, 33.57], [4.06, 5.62, 50.4], [-0.13, 11.9, 50.42], [-0.13, 11.91, 48.31], [4.06, 5.63, 48.29], [-4.32, 5.63, 46.22], [-0.13, 11.91, 46.2], [-0.13, 11.91, 44.12], [-0.13, 1.44, 44.12], [4.06, 5.63, 42.02], [-0.13, 11.91, 42.02], [-0.13, 11.91, 39.93], [-0.13, 9.81, 39.93], [4.06, 5.62, 37.82], [-0.13, 11.9, 37.82], [-0.13, 11.9, 35.71], [4.06, 5.62, 35.72], [4.06, 5.63, 33.63], [-0.12, 11.92, 33.59], [-0.13, 1.44, 50.4], [-4.32, 7.72, 50.42], [-4.32, 7.72, 48.31], [-0.13, 1.44, 48.29], [-2.22, 7.72, 46.22], [-4.32, 7.72, 46.2], [-4.32, 7.72, 44.12], [1.96, 3.53, 44.12], [-0.13, 1.44, 42.02], [-4.32, 7.72, 42.02], [-4.32, 7.72, 39.93], [-4.32, 5.63, 39.93], [-0.13, 1.44, 37.83], [-4.31, 7.72, 37.83], [-4.32, 7.72, 35.73], [-0.13, 1.43, 35.74], [-0.14, 1.45, 33.67], [-4.33, 7.74, 33.61], [-2.22, 7.72, 50.4], [-0.13, 7.72, 50.42], [-0.13, 7.72, 48.31], [-2.22, 7.72, 48.29], [1.96, 7.72, 46.22], [-0.13, 7.72, 46.2], [-0.13, 7.72, 44.12], [-0.13, 9.81, 44.12], [-2.22, 7.72, 42.02], [-0.13, 7.72, 42.02], [-0.13, 7.72, 39.93], [-0.13, 5.63, 39.93], [-2.22, 7.72, 37.82], [-0.13, 7.72, 37.82], [-0.13, 7.72, 35.71], [-2.22, 7.72, 35.72], [-2.22, 7.72, 33.61], [-0.12, 7.71, 33.57], [-0.13, 9.81, 50.4], [1.96, 9.81, 50.42], [1.96, 9.81, 48.31], [-0.13, 9.81, 48.29], [-2.22, 3.53, 46.22], [1.96, 9.81, 46.2], [1.96, 9.81, 44.12], [-4.32, 5.63, 44.12], [-0.13, 9.81, 42.02], [1.96, 9.81, 42.02], [1.96, 9.81, 39.93], [1.96, 7.72, 39.93], [-0.13, 9.81, 37.82], [1.96, 9.81, 37.82], [1.96, 9.81, 35.71], [-0.13, 9.81, 35.71], [-0.12, 9.81, 33.58], [1.99, 9.82, 33.6], [-4.32, 5.62, 50.4], [-2.22, 5.62, 50.42], [-2.22, 5.63, 48.31], [-4.32, 5.63, 48.29], [-0.13, 5.63, 46.22], [-2.22, 5.63, 46.2], [-2.22, 5.63, 44.12], [-2.22, 7.72, 44.12], [-4.32, 5.63, 42.02], [-2.22, 5.63, 42.02], [-2.22, 5.63, 39.93], [-2.22, 3.53, 39.93], [-4.32, 5.63, 37.82], [-2.22, 5.63, 37.83], [-2.22, 5.63, 35.72], [-4.32, 5.63, 35.72], [-4.3, 5.63, 33.63], [-2.21, 5.62, 33.62]], "largest_force_eV_per_A": 0.055}, "run_times": ["structure search with the learned potential PET-MAD and D3 (258 atoms): 372 s on 16 vCPUs (AMD EPYC).", "r²SCAN+rVV10 potentials and edges of a bulk crystal in our DFT code, 2 runs (2 to 12 atoms): 4 to 6 s each on 16 vCPUs (AMD EPYC, Intel Xeon).", "HSE06 band edges of a bulk crystal in our DFT code, 2 runs (2 to 12 atoms): 4 to 35 s each on 16 vCPUs (AMD EPYC, Intel Xeon).", "r²SCAN+rVV10 relaxation of a slab in our DFT code, 3 runs (96 to 258 atoms): 69 to 2,774 s each on 16 vCPUs (AMD EPYC, Intel Xeon).", "r²SCAN+rVV10 single point of a slab in our DFT code (258 atoms): 914 s on 60 vCPUs (Intel Xeon).", "r²SCAN+rVV10 single point of a slab in our DFT code, 2 runs (96 to 162 atoms): 164 to 178 s each on 16 vCPUs (Intel Xeon)."]}